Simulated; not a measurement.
{"property": "nucleation of a metal on a surface: a small cluster, flat against heaped", "metal": "Sn", "atoms": 5, "substrate": "bare Ge(100), with buckled dimers (p(2×2))", "series": ["Sn clusters on bare Ge(100), with buckled dimers (p(2×2)), by the number of atoms", "Clusters of 5 atoms on bare Ge(100), with buckled dimers (p(2×2)), by the metal", "Clusters of 5 Sn atoms, by the substrate"], "slab": "The slab was cut from the bulk crystal, with 7 atomic layers and an H-capped back. The lowest 2 layers and their H are held. Its cell has 72 atoms. The p(2×2) buckling stands in for the real face's closely related c(4×2).", "method": "Plane-wave PAW DFT, with a dipole correction, a 2×2 k-mesh shifted off Γ and 0.03 eV of Gaussian smearing, from which the energies are extrapolated to none. r²SCAN+rVV10 (cutoff 510 eV) chose the structures. PBEsol (510 eV) and rev-vdW-DF2 (510 eV) relaxed those again wherever they give a value, with no wider search. All are on r²SCAN+rVV10's lattice. In the DFT code each final energy had a search for lower electronic states with collinear spins, which doesn't try every magnetic order. There is no spin–orbit, zero-point or thermal term, and no vibrations were calculated. The free atom is in each method's lowest state, which needn't be the real atom's.", "search": "The learned potentials PET-MAD-S v1.6.0 and PET-OMat-S v1.0.0 (with D3) and a third one relaxed 470 random, grown and altered starts, and any that split or came within 4.3 Å of its periodic image was dropped. r²SCAN+rVV10 at 450 eV on a 1×1 k-mesh shifted off Γ began to relax 25 of their low structures, and went on with 6, of which 2 had the full settings. A potential also chose some of the relaxations' steps, but every structure here ends on DFT's own forces (at most 0.06 eV/Å, or 0.08 in the other relaxed methods).", "definitions": "A cluster is heaped if an atom sits on top of others, or stands over 1.2 Å above one and clearly further from the slab, so an upright one counts. Any other is called flat, and can be tilted, puckered or even three-dimensional. Either may be a saddle. One under which a bond of the slab has parted counts apart, as reacted. Reactions, alloying and defects weren't searched for. But for their difference, the energies are of the lower of flat and heaped, and a positive binding is a gain.", "known_errors": "This method missed our own marks against measurements. In r²SCAN+rVV10, dimers' binding on metals had a median error of 47% (0.09 eV; always guessing the measured median gives 34%), too strong in 6 of 14, with the right sign in 10 of 11 changes over 0.1 eV. Lone atoms' binding, nearly all on metals, had a median error of 26% (0.53 eV; always guessing the measured median gives 15%), too strong in 21 of 26, with the right sign in 48 of 62 changes over 0.1 eV. Whether the flat cluster of six is the lower gave the observed wetting in 50 of 59 pairs, and wrongly said 'wets' in 9 and 'does not wet' in 0, while guessing that metals alone are wetted gets 50. No nitride, silica or passivated face was among these. A search of twice the effort from another seed, on 25 random pairs of this sort, ended over 0.1 eV lower for 8 of 129 structures and as much higher for 1 (by at most 1.2 eV, or 11% of that one's binding against free atoms). It found 6 forms that the first hadn't, and missed 3. With a denser mesh (and a metal one layer thicker) or a wider sheet, the binding per atom of 12 clusters of four against free atoms moved by at most 0.09 eV (2%). Heaped less flat moved by at most 0.11 eV (10% of its mean size), but for one case whose new search missed the lowest heap, by 2.0 eV.", "doubts": ["Some of these results are doubtful; see the notes after them."], "note": "Its flat form's atoms differ in height by 1.2 Å, so that form isn't a level layer.", "energies_eV": {"heaped less flat, for the whole cluster (positive if flat is lower)": {"r²SCAN+rVV10": 0.95, "PBEsol": 0.81, "rev-vdW-DF2": 0.87}, "binding per atom, against lone adatoms": {"rev-vdW-DF2": 0.31}, "binding of the last atom, against a lone adatom": {"r²SCAN+rVV10": 0.31, "rev-vdW-DF2": 0.22}, "binding per atom, against free atoms": {"r²SCAN+rVV10": 3.56, "PBEsol": 3.65, "rev-vdW-DF2": 3.4}, "binding against two clusters, of 3 and 2 atoms": {"r²SCAN+rVV10": 0.01, "PBEsol": -0.07, "rev-vdW-DF2": 0.07}}, "agreement_on_the_sign": {"heaped less flat, for the whole cluster (positive if flat is lower)": "all 3 methods agree", "binding per atom, against lone adatoms": "all 3 methods agree"}, "structures_in_r²SCAN+rVV10": {"surface_cell_ang": [[11.31, 0.0], [0.0, 11.31]], "flat": {"shape": "planar", "raised_atoms": 0, "distances_between_neighbours_ang": [2.97, 3.14, 3.15, 3.2], "each_atom's_nearest_in_the_slab_ang": ["Ge 2.84, Ge 2.85", "Ge 2.69, Ge 2.95", "Ge 2.75, Ge 2.95", "Ge 2.78, Ge 2.94", "Ge 2.72, Ge 2.72, Ge 2.89"], "heights_over_the_clean_slab's_highest_atom_but_H_ang": [1.73, 1.28, 2.12, 1.66, 0.9], "largest_move_of_a_slab_atom_but_H_ang": 0.77, "bader_charge_e": 1.3, "atoms'_Hirshfeld_moments_muB": [0.0, 0.0, 0.0, 0.0, 0.0], "moment_of_the_cell_muB": 0.0, "highest_filled_and_lowest_empty_level_on_the_mesh_from_the_vacuum_eV": [-4.45, -4.0], "binding_within_the_cluster_lifted_off_and_frozen_eV": 7.38, "binding_of_that_frozen_cluster_to_the_slab_eV": 10.41, "distance_to_its_periodic_image_ang": 5.2, "atoms_from_its_middle_ang": ["Sn 4.05 -3.61 0.19", "Sn 1.95 -1.32 -0.25", "Sn -0.90 -1.13 0.58", "Sn -1.43 1.99 0.12", "Sn -3.67 4.07 -0.64"], "nearest_slab_atoms_ang": ["Ge 2.35 0.84 -1.82", "Ge -6.07 3.83 -1.89", "Ge -3.40 6.48 -1.86", "Ge -0.36 -1.97 -1.98", "Ge 0.51 2.60 -1.78", "Ge 6.05 -3.04 -1.74", "Ge 3.46 -5.60 -1.76", "Ge -4.23 4.67 -3.41", "Ge -2.10 -0.05 -1.89", "Ge 1.47 -0.93 -3.35"]}, "heaped": {"shape": "three-dimensional", "raised_atoms": 1, "distances_between_neighbours_ang": [2.87, 2.89, 2.94, 2.97, 3.05, 3.3], "each_atom's_nearest_in_the_slab_ang": ["Ge 4.57", "Ge 2.68", "Ge 2.73", "Ge 2.75, Ge 2.99, Ge 3.03", "Ge 2.76, Ge 2.77"], "heights_over_the_clean_slab's_highest_atom_but_H_ang": [3.72, 1.89, 1.86, 1.03, 1.67], "largest_move_of_a_slab_atom_but_H_ang": 0.54, "bader_charge_e": 0.74, "atoms'_Hirshfeld_moments_muB": [0.0, 0.0, 0.0, 0.0, 0.0], "moment_of_the_cell_muB": 0.0, "highest_filled_and_lowest_empty_level_on_the_mesh_from_the_vacuum_eV": [-4.73, -4.24], "binding_within_the_cluster_lifted_off_and_frozen_eV": 10.45, "binding_of_that_frozen_cluster_to_the_slab_eV": 6.38, "distance_to_its_periodic_image_ang": 7.7, "atoms_from_its_middle_ang": ["Sn 0.74 -0.66 1.69", "Sn -1.49 -0.84 -0.14", "Sn 0.73 1.61 -0.18", "Sn -2.19 1.91 -1.00", "Sn 2.21 -2.02 -0.37"], "nearest_slab_atoms_ang": ["Ge -0.68 -1.90 -2.47", "Ge 2.01 0.93 -2.49", "Ge -4.56 2.10 -2.38", "Ge 3.73 -0.92 -2.38", "Ge 1.16 -3.62 -2.38", "Ge -1.71 4.61 -2.19", "Ge -2.66 2.94 -3.81"]}}, "lone_adatom": {"binding_against_the_free_atom_eV": {"r²SCAN+rVV10": 3.19, "PBEsol": 3.29, "rev-vdW-DF2": 3.1}, "in_r²SCAN+rVV10": {"each_atom's_nearest_in_the_slab_ang": ["Ge 2.68, Ge 2.77, Ge 2.83"], "heights_over_the_clean_slab's_highest_atom_but_H_ang": [0.8], "largest_move_of_a_slab_atom_but_H_ang": 0.51, "bader_charge_e": 0.43, "atoms'_Hirshfeld_moments_muB": [0.0], "moment_of_the_cell_muB": 0.0, "highest_filled_and_lowest_empty_level_on_the_mesh_from_the_vacuum_eV": [-4.84, -4.37]}}, "free_atom's_unpaired_electrons": {"r²SCAN+rVV10": 2.0, "PBEsol": 2.0, "rev-vdW-DF2": 2.0, "HSE06+D3(BJ)": 2.0}, "clean_slab_in_r²SCAN+rVV10": {"band_edges_from_the_vacuum_on_a_2x2_mesh_through_Gamma_eV": [-4.95, -4.65]}, "other_runs": "Those of the lone adatom, the clean slab and the other references are in this pair's record of two atoms, and each smaller cluster's in its own.", "notes_on_the_results": {"doubts": ["The program questioned the state or energy of the free atom in PBEsol (fractionally_occupied_shell) and the free atom in rev-vdW-DF2 (fractionally_occupied_shell)."]}, "run_times": ["relaxations with a learned potential, and not DFT, 5 runs (77 atoms): 1 to 18 s each on one shared H100.", "search for a cluster's structures on the learned potential PET-MAD-S v1.6.0 (77 atoms): 434 s on 8 vCPUs (AMD EPYC).", "search for a cluster's structures on the learned potential PET-OMat-S v1.0.0 (77 atoms): 284 s on 8 vCPUs (AMD EPYC).", "r²SCAN+rVV10 points of a first look at a cluster, in the DFT code, 11 runs (77 atoms): 11 to 15 s each on one H100.", "r²SCAN+rVV10 points of a first look at a cluster (first steps chosen on PET-MAD-S v1.6.0, corrected to them), in the DFT code, 5 runs (77 atoms): 22 to 32 s each on one H100.", "r²SCAN+rVV10 points of a first look at a cluster (first steps chosen on PET-OMat-S v1.0.0, corrected to them), in the DFT code, 9 runs (77 atoms): 17 to 25 s each on one H100.", "r²SCAN+rVV10 points that relax a cluster, in the DFT code, 2 runs (77 atoms): 9 to 13 s each on one H100.", "r²SCAN+rVV10 points that relax a cluster (first steps chosen on PET-MAD-S v1.6.0, corrected to them), in the DFT code (77 atoms): 25 s on one H100.", "r²SCAN+rVV10 points that relax a cluster (first steps chosen on PET-OMat-S v1.0.0, corrected to them), in the DFT code, 3 runs (77 atoms): 16 to 32 s each on one H100.", "r²SCAN+rVV10 points that relax a cluster, with the search for lower states, in the DFT code, 2 runs (77 atoms): 26 to 41 s each on one H100.", "PBEsol points that relax a cluster, with the search for lower states, in the DFT code, 2 runs (77 atoms): 22 to 23 s each on one H100.", "rev-vdW-DF2 points that relax a cluster, with the search for lower states, in the DFT code, 2 runs (77 atoms): 21 s each on one H100.", "r²SCAN+rVV10 single points of a cluster lifted off its slab, with the search for lower states, in the DFT code, 2 runs (5 atoms): 15 to 28 s each on one H100."]}